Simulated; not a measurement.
{"formula": "Y5TaN6", "space_group": "C2/m", "property": "Bader charges", "method": {"name": "r²SCAN, with Bader's analysis of the density", "program": "our DFT code", "known_error": "In our tests on over 100 crystals, our DFT code's and VASP's mean charges of an element differed by 0.01 e in the median, and by about 0.3 e at most, in perchlorates, where our DFT code's match a calculation with all the electrons."}, "notes": ["A Bader charge is not an oxidation state: in a salt it's usually smaller, and in an alloy it also counts how the atoms share the space.", "Our own script averages the atoms' charges, and gives any maximum of the density on a bond between two like atoms of a non-metal or metalloid to those atoms.", "Electrons between the atoms, as in an electride, count as an atom's unless the density has a maximum there.", "The values leave out spin–orbit coupling."], "structure": {"cell": {"a": 5.857, "b": 10.136, "c": 5.85, "beta": 109.49}, "sites": [["Y", "2a", 0, 0, 0], ["Y", "4g", 0, 0.3337, 0], ["Y", "4h", 0, 0.1667, 0.5], ["Ta", "2d", 0, 0.5, 0.5], ["N", "4i", 0.2692, 0, 0.7361], ["N", "8j", 0.2327, 0.3455, 0.7338]], "relaxed_in": "r²SCAN", "starting_structure": "a guess, made by putting other elements into a known structure and scaling its cell"}, "values": {"mean_charges_e": {"Y": 1.86, "Ta": 2.34, "N": -1.94}, "mean_basin_volumes_Å3": {"Y": 12.9, "Ta": 11.4, "N": 14.6}}, "ground_state": {"method": "r²SCAN", "program": "our DFT code", "energy_above_hull_meV_per_atom": 29, "magnetic_order": "none"}, "run_times": {"this_property": ["Our DFT code, r²SCAN single point with Bader charges (12 atoms, 576 k-points): 12 s on 16 vCPUs (AMD EPYC)."]}}